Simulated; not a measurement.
{"formula": "CuMnCr4Se8", "space_group": "F-43m", "property": "band gap", "method": {"name": "HSE06, without phonons or spin–orbit coupling", "program": "dft", "known_error": "In our tests HSE06 and r²SCAN disagreed on which magnets are half-metals, as on Co₂MnSi and Co₂FeSi, and we have no test of one spin's gap against measurement."}, "notes": ["HSE06 exaggerates a metal's splitting of the spins, and can make a half-metal of one that really has no such gap, or no moments.", "The calculation keeps the crystal's symmetry, so it could miss a gap that needs orbitals or charges to order, or atoms to pair.", "The remaining notes are on the crystal's structure and ground state.", "Without a U, r²SCAN can turn an insulating sulfide or selenide with moments into a metal, as r²SCAN did GaV₄S₈ in our tests, though most such metals had no gap in HSE06 either.", "r²SCAN can give a metal moments that are too large, or that the real one lacks, and can choose the wrong order."], "caution": "The crystal's structure or ground state is in some doubt; see the notes after the results.", "values": {"band_gap_eV": 0.0, "gap_of_one_spin_eV": 2.32}, "structure": {"cell": {"a": 10.514}, "sites": [["Cu", "4a", 0, 0, 0], ["Mn", "4c", 0.25, 0.25, 0.25], ["Cr", "16e", 0.6271, 0.6271, 0.6271], ["Se", "16e", 0.3851, 0.3851, 0.3851], ["Se", "16e", 0.8675, 0.8675, 0.8675]], "relaxed_in": "r²SCAN", "starting_structure": "a guess, made by putting other elements into another crystal's structure, and relaxing or resizing it with learned potentials"}, "ground_state": {"method": "r²SCAN", "program": "dft", "energy_above_hull_meV_per_atom": 1, "band_gap_eV": 0.0, "magnetic_order": "ferromagnetic"}, "notes_on_the_results": {"notes": ["It is a half-metal in HSE06: the minority spin has a gap of 2.32 eV, with the Fermi level about 0.2 eV above the gap's lower edge.", "In r²SCAN it is a half-metal too.", "The remaining notes are on the crystal's structure and ground state.", "The Mn ions lie on a symmetry axis and, by a rough count from the net moment, may have their d level partly filled, and no run started from a Jahn–Teller distortion that alternates from ion to ion. So r²SCAN could have missed a gap that needs such a distortion, or an order of the orbitals or charges.", "The ground state's Fermi level lies about 0.5 eV below a gap of about 0.5 eV, with 1 hole between them for every 14 atoms."]}, "run_times": {"this_property": ["HSE06 single point with band energies (14 atoms, 4×4×4 k-mesh, bands at 1 k-point, spin-polarised): 2.7 min on 16 vCPUs (AMD EPYC).", "HSE06 single point with band energies (14 atoms, 4×4×4 k-mesh, bands at 1 k-point, spin-polarised): 1.7 min on 32 vCPUs (AMD EPYC).", "PBEsol+U single point, 6 runs (14 atoms, 2×2×2 k-mesh, spin-polarised): 5 to 9 s each on 4 vCPUs (AMD EPYC), summing to 45 s.", "PBEsol+U search for the lowest filling of the orbitals (14 atoms, 2×2×2 k-mesh, spin-polarised, light settings): 6 s on 4 vCPUs (AMD EPYC).", "Together these used 1.7 vCPU-hours."]}}